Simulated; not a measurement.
{"property": "segregation of a dopant, solute or vacancy to a planar fault", "host": "Si", "host_structure": "diamond-cubic", "fault": "extrinsic stacking fault on (1 1 1)", "guest": "S on a site of Si, neutral", "series": ["Guests on sites of Si at the extrinsic stacking fault on (1 1 1) in diamond-cubic Si"], "definition": "A segregation energy is that of the cell with the guest at a site, less that with it at the reference, 14.5 Å from the fault's middle. A negative one means that the fault binds the guest. The record is for this charge alone, which needn't be the stable one.", "method": "r²SCAN in VASP 6.6.1, with plane waves and PAW, in a fixed periodic cell of 240 sites, in which the faults lie 31 Å apart and the guest 13.3 Å from its images. The learned potential PET-MAD, which knows no charge, relaxed 24 starts, with the guest or its neighbours pushed off each site. r²SCAN relaxed every atom, from each ideal site, and from six pushes of the guest or a neighbour, shaken and without symmetry. It took the PAW files Si and S, and our own optimiser moved the atoms. Any Bader charges are critic2's, on VASP's grid, and any moments are within the PAW spheres. The plane waves had a cutoff of 350 eV, with Gaussian smearing of 0.01 eV, and energies are taken to zero width. The k-mesh was 2×2×1, shifted off Γ. Each final structure was run with and without spin, unless it had closed shells and a gap of over 0.4 eV, and the lower state kept. HSE06 and PBEsol repeated the main sites as single points on r²SCAN's structures, at 350 and 350 eV. The structures were scaled by 0.999 for PBEsol, which brings the pure host to that functional's own volume. HSE06 began from r²SCAN's spin, at the one k-point (¼, ¼, ¼) and with a coarser grid for the orbitals, and its energies add r²SCAN's change from those to its own mesh and grid. There is no spin–orbit coupling, and no vibration or temperature. Neighbours are listed out to 2.87 Å, or to 1.22 times the nearest one's distance if that is more. The clean fault's and the perfect crystal's values are from smaller cells, with their own meshes and cutoffs.", "known_errors": "No segregation energy has been checked against a measurement. Wider or longer cells moved ten guests' energies by 0.003 eV (3%) on average, and at most by 0.019. A search with about three times the starts, and harder shakes, changed one of 32 cases drawn at random by over 0.01 eV: an interstitial H, by 0.08. None of those guests had a lone pair. Any checks and tests that are quoted were made in another program, our DFT code, on like cells. On 33 cases in semiconductors, the two programs' segregation energies differed on average by 0.005 eV (2%) in r²SCAN and 0.004 (2%) in HSE06, and at most by 0.04 of 1.5 eV.", "segregation_energy_on_the_site_nearest_the_fault's_middle_eV": {"r2SCAN": -0.089, "HSE06": -0.105, "PBEsol": -0.07}, "agreement": "The methods agree on the sign. They span 0.035, or 40% of their mean size.", "lowest_site_near_the_fault": {"height_ang": -5.13, "segregation_energy_eV": {"r2SCAN": -0.112, "HSE06": -0.123, "PBEsol": -0.094}}, "sites": [{"height_ang": -1.18, "segregation_energy_eV": {"r2SCAN": -0.089, "HSE06": -0.105, "PBEsol": -0.07}, "r2SCAN": {"without_the_guest": {"stacking": "cubic", "neighbours_ang": "4 Si at 2.355"}, "neighbours_ang": "1 Si at 2.387, 1 Si at 2.474, 1 Si at 2.482, 1 Si at 2.488", "move_off_the_site_ang": 0.02, "bader_charge_e": -1.0, "gap_on_a_mesh_that_misses_the_band_edges_eV": 0.3}}, {"height_ang": -1.96, "segregation_energy_eV": {"r2SCAN": 0.053, "HSE06": 0.041, "PBEsol": 0.051}, "r2SCAN": {"without_the_guest": {"stacking": "hexagonal", "neighbours_ang": "3 Si at 2.356, 1 Si at 2.374"}, "neighbours_ang": "1 Si at 2.449, 1 Si at 2.456, 1 Si at 2.462, 1 Si at 2.472", "move_off_the_site_ang": 0.0, "bader_charge_e": -1.0, "gap_on_a_mesh_that_misses_the_band_edges_eV": 0.19}}, {"height_ang": -4.34, "segregation_energy_eV": {"r2SCAN": 0.041}, "r2SCAN": {"without_the_guest": {"stacking": "hexagonal", "neighbours_ang": "3 Si at 2.357, 1 Si at 2.374"}, "neighbours_ang": "1 Si at 2.450, 1 Si at 2.455, 2 Si at 2.469", "move_off_the_site_ang": 0.0, "bader_charge_e": -1.0, "gap_on_a_mesh_that_misses_the_band_edges_eV": 0.22}}, {"height_ang": -5.13, "segregation_energy_eV": {"r2SCAN": -0.112, "HSE06": -0.123, "PBEsol": -0.094}, "r2SCAN": {"without_the_guest": {"stacking": "cubic", "neighbours_ang": "4 Si at 2.356"}, "neighbours_ang": "1 Si at 2.406, 1 Si at 2.469, 2 Si at 2.484", "move_off_the_site_ang": 0.01, "bader_charge_e": -1.0, "gap_on_a_mesh_that_misses_the_band_edges_eV": 0.3}}, {"height_ang": -13.76, "segregation_energy_eV": {"r2SCAN": 0.007}, "r2SCAN": {"without_the_guest": {"stacking": "cubic", "neighbours_ang": "4 Si at 2.355"}, "neighbours_ang": "1 Si at 2.436, 1 Si at 2.461, 2 Si at 2.478", "move_off_the_site_ang": 0.01, "bader_charge_e": -1.1, "gap_on_a_mesh_that_misses_the_band_edges_eV": 0.24}}, {"height_ang": 14.54, "role": "the reference", "stands_at_eV": 0.0, "r2SCAN": {"without_the_guest": {"stacking": "cubic", "neighbours_ang": "4 Si at 2.355"}, "neighbours_ang": "1 Si at 2.447, 1 Si at 2.464, 2 Si at 2.471", "move_off_the_site_ang": 0.01, "bader_charge_e": -1.1, "gap_on_a_mesh_that_misses_the_band_edges_eV": 0.25}}], "change_in_the_fault's_energy_for_each_percent_of_those_sites_mJ_per_m2": {"about": "It's an estimate for dilute guests spread at random, with no segregation. One part sums the energies on the 8 atomic planes of Si nearest the fault, and is uncertain by about 0.7, from the reference alone. The other is from the fault's own stress, as each per cent changes the lattice by −0.021%, taken as alike along all axes.", "r2SCAN": -3.0, "its_parts": {"from_the_sites": -2.7, "from_the_lattice": -0.3}}, "relaxation_volume_at_the_reference_from_the_cell's_pressure_r2SCAN_ang3": -1.2, "clean_fault_r2SCAN": {"energy_mJ_per_m2": 42.3, "expansion_along_the_normal_ang": 0.036, "volume_for_each_site_ang3": 20.15}, "perfect_crystal_r2SCAN": {"space_group": "Fd-3m (227)", "unstrained_cell_to_which_the_indices_refer": {"a_ang": 5.44, "b_ang": 5.44, "c_ang": 5.44, "alpha": 90.0, "beta": 90.0, "gamma": 90.0}, "bulk_modulus_at_fixed_shape_and_sites_GPa": 98, "unstrained_gap_on_its_own_denser_mesh_eV": 0.78}, "structures_r2SCAN": {"about": "The atoms are those nearest the guest, in Å from it, with z along the fault's normal.", "cell_ang": [[11.54, -6.663, 0.0], [0.0, 13.325, 0.0], [0.0, 0.0, 31.444]], "at_a_height_of_-1.18_ang": ["S 0.000 0.000 0.000", "Si 0.002 -0.001 2.387", "Si -2.019 -1.166 -0.829", "Si -0.002 2.339 -0.830", "Si 2.029 -1.174 -0.832", "Si -1.932 1.117 3.105", "Si 1.936 1.116 3.105", "Si 0.003 -2.234 3.105", "Si -1.916 -3.346 -0.007", "Si -3.855 0.012 -0.007", "Si 1.941 3.334 -0.008", "Si 3.860 0.012 -0.008", "Si -1.940 3.338 -0.008", "Si 1.923 -3.351 -0.008", "Si -1.924 -1.112 -3.173", "Si 0.002 2.226 -3.173", "Si 1.931 -1.113 -3.174", "Si 0.003 0.001 -3.958"], "at_the_reference": ["S 0.000 0.000 0.000", "Si -0.003 -0.001 2.447", "Si 2.012 1.162 -0.820", "Si 0.001 -2.331 -0.821", "Si -2.019 1.167 -0.820", "Si 1.932 -1.119 3.125", "Si -0.004 2.234 3.125", "Si -1.939 -1.119 3.126", "Si 1.911 1.104 -3.153", "Si 3.849 -0.016 0.008", "Si 1.910 3.342 0.008", "Si -0.001 -2.210 -3.153", "Si -1.915 1.104 -3.153", "Si -1.941 -3.328 0.007", "Si -3.854 -0.016 0.007", "Si 1.938 -3.332 0.007", "Si -1.917 3.346 0.007"]}, "run_times": ["r²SCAN relaxation of the perfect crystal, in VASP (2 atoms): 40 s on 16 vCPUs (AMD EPYC).", "r²SCAN relaxation of a fault, with single points of it and of the perfect crystal, in VASP (20 atoms): 206 s on 32 vCPUs (AMD EPYC).", "a search of a guest's sites and forms on the learned potential PET-MAD (240 atoms): 102 s on 16 vCPUs (AMD EPYC).", "r²SCAN runs of the wide cell without a guest, in VASP, 2 runs (240 atoms): 645 to 2,368 s each on 32 vCPUs (AMD EPYC).", "r²SCAN relaxation and single point of a guest at one site, in VASP, 42 runs (240 atoms): 1,692 to 6,502 s each on 32 vCPUs (AMD EPYC, Intel Xeon).", "HSE06 single points on r²SCAN's structures, in VASP, 4 runs (240 atoms): 1,300 to 1,440 s each on 32 vCPUs (AMD EPYC, Intel Xeon).", "PBEsol search for the perfect crystal's volume, in VASP (2 atoms): 10 s on 16 vCPUs (Intel Xeon).", "PBEsol single points on r²SCAN's structures, in VASP, 4 runs (240 atoms): 1,256 to 1,700 s each on 32 vCPUs (AMD EPYC, Intel Xeon)."]}